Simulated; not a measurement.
{"series": "Reactions of Nb(N(CH3)2)5 in the gas: abstraction at C–H", "what_changes": "the other molecule", "about": "These values are gathered from the members' own records, and the series may have further members that aren't given here. A pair of members is compared in the methods that have both. The methods disagree on it if two put it in opposite orders, each by more than any stated margin, and it's otherwise too close to tell if one is within that margin. Signs are counted likewise. A percentage is null where the mean size is within the margin. Agreement between methods doesn't show that they're right.", "quantities": [{"quantity": "the reaction's enthalpy at 298 K, in kJ/mol", "methods_and_checks": ["Single points in def2-TZVPD in PySCF, on ωB97X-D3(BJ) structures (or in a few cases ωB97X-V's) that the learned potential OrbMol-v2 proposed, with harmonic thermal terms. Each is one reaction of free molecules in the gas, which was listed by rule, and the pair may react faster in another way. Against measurements on small molecules, ωB97M-V missed three of our five marks. Its reaction enthalpies are off by 7 kJ/mol on average (8%) in 27 cases with no transition metal, which passed, and by 20 (24%) in 14 with one, which missed. Its 16 rates of abstraction are off threefold on average, which passed. Its 12 other rates are off twentyfold, and their changes between like cases by 106%, which missed. The worst are its only two of transition metals: Ti(NMe2)4 with NH3 is ten million times too slow, for no known reason, and Fe(CO)4 with H2, which changes spin, 20,000 times too fast. Its 20 activation energies are off by 7 kJ/mol (42%), which missed. In that order CCSD(T), which lacks that Ti case, is off by 6%, 16%, elevenfold, eightfold and 21%. Four more cases have no calculated rate. Nearly all the rates are of silanes and germanes, and none is of Mo, W, Ru, Rh or Ir, nor of an exchange between centres, a silylation, an addition to an oxo or a transfer of O."], "members": [{"member": "Nb(N(CH3)2)5 + CH3 → Nb(CH3NCH2)(N(CH3)2)4 + CH4", "ωB97M-V": -129.3, "PW6B95-D3(BJ)": -118.8, "PBE0-D3(BJ)": -107.8, "r²SCAN-D4": -83.4}, {"member": "Nb(N(CH3)2)5 + H → Nb(CH3NCH2)(N(CH3)2)4 + H2", "ωB97M-V": -121.7, "PW6B95-D3(BJ)": -110.6, "PBE0-D3(BJ)": -96.7, "r²SCAN-D4": -92.2}, {"member": "Nb(N(CH3)2)5 + OH → Nb(CH3NCH2)(N(CH3)2)4 + H2O", "ωB97M-V": -180.1, "PW6B95-D3(BJ)": -166.0, "PBE0-D3(BJ)": -159.5, "r²SCAN-D4": -141.8}], "agreement": {"margin": 4.0, "all methods": {"on_each_member's_sign": {"agree": 3, "disagree": 0}, "on_each_pair's_order": {"agree": 2, "disagree": 1}}, "PW6B95-D3(BJ) against ωB97M-V": {"on_each_member's_sign": {"agree": 3, "disagree": 0}, "on_each_pair's_order": {"agree": 3, "disagree": 0}, "mean_difference": 11.9, "mean_absolute_difference_as_percent_of_the_mean_size": 8.3, "mean_absolute_difference_in_changes_between_members_as_percent_of_their_mean_size": 6.2}, "PBE0-D3(BJ) against ωB97M-V": {"on_each_member's_sign": {"agree": 3, "disagree": 0}, "on_each_pair's_order": {"agree": 3, "disagree": 0}, "mean_difference": 22.4, "mean_absolute_difference_as_percent_of_the_mean_size": 15.6, "mean_absolute_difference_in_changes_between_members_as_percent_of_their_mean_size": 7.5}, "r²SCAN-D4 against ωB97M-V": {"on_each_member's_sign": {"agree": 3, "disagree": 0}, "on_each_pair's_order": {"agree": 2, "disagree": 1}, "mean_difference": 37.9, "mean_absolute_difference_as_percent_of_the_mean_size": 26.4, "mean_absolute_difference_in_changes_between_members_as_percent_of_their_mean_size": 28.1}}}, {"quantity": "the enthalpy of the fastest path's highest saddle over the free reactants at 298 K, in kJ/mol", "methods_and_checks": ["Single points in def2-TZVPD in PySCF, on ωB97X-D3(BJ) structures (or in a few cases ωB97X-V's) that the learned potential OrbMol-v2 proposed, with harmonic thermal terms. Each is one reaction of free molecules in the gas, which was listed by rule, and the pair may react faster in another way. Against measurements on small molecules, ωB97M-V missed three of our five marks. Its reaction enthalpies are off by 7 kJ/mol on average (8%) in 27 cases with no transition metal, which passed, and by 20 (24%) in 14 with one, which missed. Its 16 rates of abstraction are off threefold on average, which passed. Its 12 other rates are off twentyfold, and their changes between like cases by 106%, which missed. The worst are its only two of transition metals: Ti(NMe2)4 with NH3 is ten million times too slow, for no known reason, and Fe(CO)4 with H2, which changes spin, 20,000 times too fast. Its 20 activation energies are off by 7 kJ/mol (42%), which missed. In that order CCSD(T), which lacks that Ti case, is off by 6%, 16%, elevenfold, eightfold and 21%. Four more cases have no calculated rate. Nearly all the rates are of silanes and germanes, and none is of Mo, W, Ru, Rh or Ir, nor of an exchange between centres, a silylation, an addition to an oxo or a transfer of O."], "members": [{"member": "Nb(N(CH3)2)5 + CH3 → Nb(CH3NCH2)(N(CH3)2)4 + CH4", "ωB97M-V": 30.8, "PW6B95-D3(BJ)": 17.3, "PBE0-D3(BJ)": 13.5, "r²SCAN-D4": 12.4}, {"member": "Nb(N(CH3)2)5 + H → Nb(CH3NCH2)(N(CH3)2)4 + H2", "ωB97M-V": 9.7, "PW6B95-D3(BJ)": -1.2, "PBE0-D3(BJ)": -5.5, "r²SCAN-D4": -22.7}], "agreement": {"margin": 4.0, "all methods": {"on_each_member's_sign": {"agree": 1, "disagree": 1}, "on_each_pair's_order": {"agree": 1, "disagree": 0}}, "PW6B95-D3(BJ) against ωB97M-V": {"on_each_member's_sign": {"agree": 1, "disagree": 0, "too_close_to_tell": 1}, "on_each_pair's_order": {"agree": 1, "disagree": 0}, "mean_difference": -12.2, "mean_absolute_difference_as_percent_of_the_mean_size": 60.2, "mean_absolute_difference_in_changes_between_members_as_percent_of_their_mean_size": 12.3}, "PBE0-D3(BJ) against ωB97M-V": {"on_each_member's_sign": {"agree": 1, "disagree": 1}, "on_each_pair's_order": {"agree": 1, "disagree": 0}, "mean_difference": -16.2, "mean_absolute_difference_as_percent_of_the_mean_size": 80.2, "mean_absolute_difference_in_changes_between_members_as_percent_of_their_mean_size": 10.0}, "r²SCAN-D4 against ωB97M-V": {"on_each_member's_sign": {"agree": 1, "disagree": 1}, "on_each_pair's_order": {"agree": 1, "disagree": 0}, "mean_difference": -25.4, "mean_absolute_difference_as_percent_of_the_mean_size": 125.4, "mean_absolute_difference_in_changes_between_members_as_percent_of_their_mean_size": 66.4}}}]}